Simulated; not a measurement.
{"formula": "La2Ni9Zn", "space_group": "Cmmm", "property": "plasma frequency and Fermi velocity", "method": {"name": "r²SCAN", "program": "The DFT code and BoltzTraP2 26.3.1", "known_error": "In our tests on 28 metals, its plasma frequencies missed the measured ones by 13% in the median and were mostly too high, most of all in the magnets Fe and FeSn, at 1.7 and 2.6 times the measured."}, "notes": ["BoltzTraP2 interpolated the bands from 3858 irreducible k-points. The sums over the Fermi surface are at 300 K, without spin–orbit coupling. The plasma frequency is Drude's, unscreened. All electrons are taken to have one mean free path λ, which isn't calculated. Correlations that make electrons heavier are left out.", "These are the figures of the magnetic order that is given, and can change much with that order.", "The remaining notes are on the crystal's structure and ground state.", "r²SCAN can give a metal moments that are too large, or that the real one lacks, and can choose the wrong order."], "caution": "The crystal's structure or ground state is in some doubt; see the notes after the results.", "structure": {"cell": {"a": 4.972, "b": 8.628, "c": 7.964}, "sites": [["La", "4k", 0, 0, 0.2397], ["Ni", "2b", 0.5, 0, 0], ["Ni", "4e", 0.25, 0.25, 0], ["Ni", "4f", 0.25, 0.25, 0.5], ["Ni", "8n", 0, 0.3276, 0.2484], ["Zn", "2c", 0.5, 0, 0.5]], "relaxed_in": "r²SCAN", "starting_structure": "a guess, made by putting other elements into another crystal's structure, and relaxing or resizing it with learned potentials"}, "values": {"plasma_frequency_eV": 3.29, "rms_fermi_velocity_1e5_m_per_s": 2.89, "resistivity_times_mean_free_path_1e-16_ohm_m2": 14.8, "lowest_plasma_frequency_eV": 3.23, "highest_plasma_frequency_eV": 3.35, "resistivity_times_mean_free_path_along_best_axis_1e-16_ohm_m2": 14.2, "resistivity_times_mean_free_path_along_worst_axis_1e-16_ohm_m2": 15.8, "spin_polarisation_of_current_percent": 15}, "ground_state": {"method": "r²SCAN", "program": "dft", "energy_above_hull_meV_per_atom": 6, "magnetic_order": "ferromagnetic", "kind_of_order_is_decided_in_this_method": false}, "notes_on_the_results": {"notes": ["The plasma frequency is 3.35 eV along c, 3.27 along a and 3.23 along b, with a root mean square of 3.29.", "The resistivity times λ is 14.2 × 10⁻¹⁶ Ω m² along a, 14.6 along c and 15.8 along b, with a harmonic mean of 14.8.", "The mean plasma frequency is 2.49 eV for the majority spin and 2.15 eV for the minority spin, which add in squares. In these sums the two spins have 0.18 and 0.52 states per eV and atom, with root-mean-square velocities of 4.30 and 2.19 × 10⁵ m/s. With one relaxation time, the current's spin polarisation is 15%, in favour of the majority spin.", "The remaining notes are on the crystal's structure and ground state.", "The magnetic order is undecided, since the lowest states are too close to rank with confidence."]}, "run_times": {"this_property": ["r²SCAN single point with band energies, 22 runs (12 atoms, 600 k-points, spin-polarised): from 26 s (bands at 90 k-points) to 67 s (bands at 320 k-points) on 16 vCPUs (AMD EPYC), summing to 16 min.", "BoltzTraP2, band interpolation and Boltzmann transport, 4 runs (12 atoms, 19 bands): from 6 s (90 irreducible k-points) to 18 s (1,379 irreducible k-points) on 4 vCPUs (AMD EPYC), summing to 37 s.", "BoltzTraP2, band interpolation and Boltzmann transport (12 atoms, 19 bands, 3,858 irreducible k-points): 85 s on 32 vCPUs (AMD EPYC).", "Together these used 5.0 vCPU-hours."]}}